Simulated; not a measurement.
{"material": "F-43m AlSb(100) on I4/mmm BaO₂(001)", "family": "junctions of semiconductors and insulators", "design": {"substrate": "BaO2", "film": "AlSb", "fit": 1}, "method": "One abrupt interface between two stoichiometric slabs in vacuum, at 0 K, with the film strained to the substrate. Each crystal was relaxed beforehand in r²SCAN+rVV10 in VASP. The learned potential PET-MAD ranked its faces and endings, and with D3 chose the arrangement, and but for a ferromagnet set the film's thinning and inner displacements and each slab's far face, which DFT holds as they are. r²SCAN+rVV10 in our DFT code (PAW, 480 eV, dipole correction) relaxed up to 6 Å on each side of the interface, and the same atoms of each slab alone, for up to three pairs of endings. The values are those of the pair with the highest work of separation less what its two cuts cost in the potential. Band edges are those of the unstrained bulk crystals in HSE06, plus any spin–orbit shift from r²SCAN in VASP, lined up by the atoms' potentials in each slab's middle, and followed to the interface along any field there.", "check_against_measurements": {"summary": "The valence offsets were compared with published measurements on 103 pairs, whatever face was measured, and the conduction offsets on 40, many of them derived from measured gaps. They were 0.91 and 0.93 eV off (root mean square). Half of the valence offsets were within 0.38 eV, but 19 missed by over 1 eV, and the worst by 3.9 eV. Sorted afterwards, those with a face that is said to be made neutral by a partly filled plane, or with a warning of a field, did no better than predicting no change, and those with a gap of over 6 eV were about 1.2 eV off. The work and the dipole are unchecked. About a fifth of the library was added after this comparison: most of its magnets, ordered alloys and semimetals, every crystal of over 24 atoms, and those with Pr, Nd or a noble gas.", "properties": {"valence offset": {"bar": "missed, with a mean error in a change of 0.92 eV, against a bar of 0.35 and 1.76 for predicting no change", "least_change_taken_as_resolved": "0.95 eV"}, "conduction offset": {"bar": "missed, with a mean error in a change of 0.70 eV, against a bar of 0.35 and 1.42 for predicting no change", "least_change_taken_as_resolved": "0.95 eV"}}}, "warnings": ["Nothing tests whether the two crystals would react, or whether this interface could be grown. Other faces, endings or oxygen contents can give very different values."], "caution": "Some of these results are doubtful; see the notes after them.", "substrate": {"formula": "BaO2", "space_group": "I4/mmm", "lattice_lengths_A": [3.79, 3.79, 6.813], "face": "(001)", "cells_in_the_ending": 1, "outer_planes_before_relaxing": "O, Ba at 0.7 Å, O at 1.5 Å", "hse06_gap_eV": 3.86, "spin_orbit_coupling_included": true, "bare_ionisation_energy_eV": 5.54, "bare_electron_affinity_eV": 1.68}, "film": {"formula": "AlSb", "space_group": "F-43m", "lattice_lengths_A": [6.165, 6.165, 6.165], "face": "(100)", "cells_in_the_ending": 2, "outer_planes_before_relaxing": "Al, Sb₂ at 1.5 Å", "hse06_gap_eV": 1.55, "spin_orbit_coupling_included": true, "bare_ionisation_energy_eV": 4.99, "bare_electron_affinity_eV": 3.43}, "fit": "4 cells of AlSb(100) on 5 of BaO₂(001), with [01-1] along [120], in 71.8 Å² and 154 atoms; the film is strained by −2.8% and −2.8% in the plane and +2.9% along its normal", "values": {"valence_offset_eV": 1.51, "conduction_offset_eV": -0.8, "work_of_separation_J_per_m2": 1.89, "shortest_distance_across_A": 1.73, "interface_dipole_eV": 0.95, "alignment": "straddling (type I), with the lower conduction edge in AlSb and the higher valence edge in AlSb"}, "standard_errors": {}, "definitions": {"valence_offset_eV": "The film's valence edge less the substrate's.", "conduction_offset_eV": "The film's conduction edge less the substrate's.", "work_of_separation_J_per_m2": "The energy to part the interface into two relaxed slabs, with the film still strained.", "shortest_distance_across_A": "The shortest distance between an atom of the substrate and one of the film.", "interface_dipole_eV": "How far joining raises the film's levels against the substrate's, from where a common vacuum level puts them."}, "search": ["the learned potential PET-MAD, with D3's dispersion, relaxed 32 placings of 2 pairs of endings, and has a work of separation of 1.82 J/m² for this one", "BaO₂ ends, before relaxing and in one cell of its face, in O, Ba at 0.7 Å, O at 1.5 Å", "AlSb(100) is made neutral by a partly filled outer plane, and ends, before relaxing and in 2 cells of its face, in Al, Sb₂ at 1.5 Å"], "other_endings": [], "bonding": "shortest distance across 1.73 Å (Al–O, the film's atom first); contacts within 1.17 times their covalent radii and 0.7 Å of both atoms' shortest: Al–O 4.2 per nm² at 1.73–1.77 Å, Sb–O 2.8 per nm² at 1.97–2.04 Å, Sb–Ba 2.8 per nm² at 3.76–3.85 Å", "structure": {"cell_A": [[3.79, 7.581, 0.0], [-7.581, 3.79, 0.0], [0.0, 0.0, 57.6]], "symbols": "O Ba O O Ba O O Ba O O Ba O O Ba O O Ba O O Ba O O Ba O O Ba O O Ba O O Ba O O Ba O O Ba O O Ba O O Ba O O Ba O O Ba O O Ba O O Ba O O Ba O O Ba O O Ba O O Ba O O Ba O O Ba O O Ba O O Ba O O Ba O O Ba O O Ba O Al Sb Sb Al Al Sb Sb Al Al Sb Sb Al Al Sb Sb Al Al Sb Sb Al Al Sb Sb Al Al Sb Sb Al Al Sb Sb Al Al Sb Sb Al Al Sb Sb Al Al Sb Sb Al Al Sb Sb Al Al Sb Sb Al Al Sb Sb Al Al Sb Sb Al Al Sb Sb Al", "substrate_atoms": 90, "positions_from_the_learned_potential_A": [[-0.0, 7.57, 6.94], [-1.9, 5.67, 7.7], [-3.8, 3.78, 8.43], [-1.9, 5.69, 10.34], [-3.79, 3.78, 11.08], [-1.9, 5.69, 11.82], [-0.0, 7.58, 13.73], [-1.9, 5.69, 14.48], [-3.79, 3.79, 15.22], [-1.9, 5.69, 17.14], [-3.79, 3.79, 17.88], [-1.9, 5.69, 18.63], [-0.0, 7.58, 20.55], [-1.9, 5.68, 21.16], [-3.73, 3.86, 22.03], [-1.96, 5.51, 25.26], [-3.96, 3.7, 24.72], [-1.5, 7.67, 26.8], [-3.79, 3.78, 6.94], [-1.9, 9.46, 7.7], [-3.8, 7.57, 8.43], [-1.9, 9.48, 10.34], [-3.79, 7.57, 11.08], [-1.9, 9.48, 11.82], [-3.79, 3.79, 13.73], [-1.9, 9.48, 14.48], [-3.79, 7.58, 15.22], [-1.9, 9.48, 17.14], [-3.79, 7.58, 17.88], [-1.9, 9.48, 18.63], [-3.79, 3.79, 20.55], [-1.89, 9.48, 21.43], [-3.76, 7.51, 22.03], [-1.89, 9.44, 24.03], [-3.75, 7.71, 24.69], [-2.49, 10.41, 27.01], [-3.79, 7.57, 6.94], [-5.69, 5.67, 7.7], [3.78, 7.57, 8.43], [-5.69, 5.69, 10.34], [3.79, 7.57, 11.08], [-5.69, 5.69, 11.82], [-3.79, 7.58, 13.73], [-5.69, 5.69, 14.48], [-7.58, 3.79, 15.22], [-5.69, 5.69, 17.14], [0.0, 0.0, 17.88], [-5.69, 5.69, 18.63], [-3.79, 7.58, 20.55], [-5.7, 5.67, 21.29], [-0.03, 0.02, 22.02], [-5.67, 5.68, 23.87], [-3.78, 11.34, 24.67], [-5.7, 5.7, 25.36], [-3.79, 11.36, 6.94], [1.89, 5.67, 7.7], [-0.01, 3.78, 8.43], [1.89, 5.69, 10.34], [-0.0, 3.78, 11.08], [1.9, 5.69, 11.82], [3.79, 7.58, 13.73], [1.9, 5.69, 14.48], [0.0, 3.79, 15.22], [1.9, 5.69, 17.14], [0.0, 3.79, 17.88], [1.9, 5.69, 18.63], [3.79, 7.58, 20.55], [1.92, 5.67, 21.27], [-0.04, 3.85, 22.03], [1.89, 5.68, 23.87], [0.05, 3.73, 24.7], [1.9, 5.68, 25.36], [-0.0, 3.78, 6.94], [-1.9, 1.88, 7.7], [-0.01, 7.57, 8.43], [-1.9, 1.9, 10.34], [-0.0, 7.57, 11.08], [-1.9, 1.9, 11.82], [-0.0, 3.79, 13.73], [-1.9, 1.9, 14.48], [0.0, 7.58, 15.22], [-1.9, 1.9, 17.14], [0.0, 7.58, 17.88], [-1.9, 1.9, 18.63], [-0.0, 3.79, 20.55], [-1.9, 1.89, 21.28], [-0.02, 7.51, 22.02], [-1.9, 1.99, 23.87], [0.1, 7.65, 24.61], [-1.92, 1.91, 25.36], [-0.16, 9.24, 49.81], [2.82, 5.72, 50.66], [0.65, 1.38, 50.66], [0.79, 6.4, 49.03], [-1.11, 2.6, 49.03], [1.7, 8.31, 47.39], [-2.02, 10.17, 47.39], [-0.16, 9.23, 45.8], [3.63, 7.33, 45.8], [2.68, 5.44, 44.21], [0.79, 1.65, 44.21], [0.79, 6.39, 42.63], [-1.11, 2.6, 42.63], [1.73, 8.28, 41.04], [-2.06, 10.18, 41.04], [-0.16, 9.23, 39.45], [3.63, 7.33, 39.45], [2.68, 5.44, 37.87], [0.79, 1.65, 37.87], [0.79, 6.39, 36.28], [-1.11, 2.6, 36.28], [1.73, 8.28, 34.7], [-2.06, 10.18, 34.7], [-0.16, 9.23, 33.11], [3.63, 7.33, 33.11], [-4.8, 9.19, 31.54], [0.63, 1.75, 31.6], [0.93, 6.34, 29.9], [-1.17, 2.69, 29.85], [1.95, 8.24, 28.3], [-1.24, 9.17, 28.08], [-6.87, 3.78, 28.36], [1.73, 3.55, 49.81], [-2.87, 3.82, 50.66], [-1.24, 7.07, 50.66], [-4.9, 4.5, 49.03], [-3.0, 8.29, 49.03], [-3.98, 6.41, 47.39], [-0.12, 4.48, 47.39], [1.73, 3.54, 45.8], [-2.06, 5.44, 45.8], [-3.0, 3.54, 44.21], [-1.11, 7.33, 44.21], [-4.9, 4.49, 42.63], [-3.0, 8.28, 42.63], [-3.95, 6.39, 41.04], [-0.16, 4.49, 41.04], [1.73, 3.54, 39.45], [-2.06, 5.44, 39.45], [-3.0, 3.54, 37.87], [-1.11, 7.33, 37.87], [-4.9, 4.49, 36.28], [-3.0, 8.28, 36.28], [-3.95, 6.39, 34.7], [-0.16, 4.49, 34.7], [1.73, 3.54, 33.11], [-2.06, 5.44, 33.11], [-3.09, 3.56, 31.49], [-1.01, 7.27, 31.51], [-5.05, 4.6, 30.04], [-3.03, 8.02, 29.91], [-4.35, 6.39, 28.22], [0.02, 4.46, 28.29], [-1.87, 5.94, 26.94]], "relaxed_positions_A": [[-0.0, 7.57, 6.94], [-1.9, 5.67, 7.7], [-3.8, 3.78, 8.43], [-1.9, 5.69, 10.34], [-3.79, 3.78, 11.08], [-1.9, 5.69, 11.82], [0.0, 7.58, 13.73], [-1.9, 5.69, 14.48], [-3.79, 3.79, 15.22], [-1.9, 5.69, 17.14], [-3.79, 3.79, 17.88], [-1.9, 5.69, 18.63], [0.0, 7.58, 20.55], [-1.9, 5.68, 21.16], [-3.74, 3.86, 22.03], [-1.96, 5.51, 25.25], [-3.96, 3.69, 24.7], [-1.46, 7.67, 26.82], [-3.79, 3.78, 6.94], [-1.9, 9.46, 7.7], [-3.8, 7.57, 8.43], [-1.9, 9.48, 10.34], [-3.79, 7.57, 11.08], [-1.9, 9.48, 11.82], [-3.79, 3.79, 13.73], [-1.9, 9.48, 14.48], [-3.79, 7.58, 15.22], [-1.9, 9.48, 17.14], [-3.79, 7.58, 17.88], [-1.9, 9.48, 18.63], [-3.79, 3.79, 20.55], [-1.9, 9.48, 21.42], [-3.76, 7.5, 22.03], [-1.9, 9.43, 24.02], [-3.77, 7.7, 24.67], [-2.4, 10.41, 27.01], [-3.79, 7.57, 6.94], [-5.69, 5.67, 7.7], [3.78, 7.57, 8.43], [-5.69, 5.69, 10.34], [3.79, 7.57, 11.08], [-5.69, 5.69, 11.82], [-3.79, 7.58, 13.73], [-5.69, 5.69, 14.48], [-7.58, 3.79, 15.22], [-5.69, 5.69, 17.14], [0.0, 0.0, 17.88], [-5.69, 5.69, 18.63], [-3.79, 7.58, 20.55], [-5.7, 5.68, 21.29], [-0.04, 0.02, 22.02], [-5.68, 5.66, 23.91], [-3.78, 11.33, 24.65], [-5.7, 5.68, 25.4], [-3.79, 11.36, 6.94], [1.89, 5.67, 7.7], [-0.01, 3.78, 8.43], [1.89, 5.69, 10.34], [-0.0, 3.78, 11.08], [1.9, 5.69, 11.82], [3.79, 7.58, 13.73], [1.9, 5.69, 14.48], [0.0, 3.79, 15.22], [1.9, 5.69, 17.14], [0.0, 3.79, 17.88], [1.9, 5.69, 18.63], [3.79, 7.58, 20.55], [1.91, 5.67, 21.27], [-0.04, 3.85, 22.03], [1.89, 5.66, 23.9], [0.05, 3.71, 24.71], [1.89, 5.67, 25.38], [-0.0, 3.78, 6.94], [-1.9, 1.88, 7.7], [-0.01, 7.57, 8.43], [-1.9, 1.9, 10.34], [-0.0, 7.57, 11.08], [-1.9, 1.9, 11.82], [0.0, 3.79, 13.73], [-1.9, 1.9, 14.48], [0.0, 7.58, 15.22], [-1.9, 1.9, 17.14], [0.0, 7.58, 17.88], [-1.9, 1.9, 18.63], [0.0, 3.79, 20.55], [-1.9, 1.9, 21.28], [-0.02, 7.5, 22.02], [-1.91, 1.99, 23.88], [0.09, 7.64, 24.58], [-1.93, 1.9, 25.36], [-0.15, 9.28, 49.87], [2.83, 5.76, 50.72], [0.66, 1.42, 50.72], [0.8, 6.44, 49.09], [-1.09, 2.64, 49.09], [1.71, 8.35, 47.45], [-2.01, 10.21, 47.45], [-0.15, 9.27, 45.86], [3.64, 7.37, 45.86], [2.69, 5.48, 44.27], [0.8, 1.69, 44.27], [0.8, 6.43, 42.69], [-1.1, 2.64, 42.69], [1.75, 8.32, 41.1], [-2.04, 10.22, 41.1], [-0.15, 9.27, 39.51], [3.64, 7.37, 39.51], [2.69, 5.48, 37.93], [0.8, 1.69, 37.93], [0.8, 6.43, 36.34], [-1.1, 2.64, 36.34], [1.75, 8.32, 34.76], [-2.04, 10.22, 34.76], [-0.15, 9.27, 33.17], [3.64, 7.37, 33.17], [-4.8, 9.23, 31.58], [0.67, 1.78, 31.65], [0.96, 6.42, 29.92], [-1.16, 2.69, 29.93], [1.97, 8.3, 28.27], [-1.25, 9.14, 28.12], [-6.84, 3.81, 28.31], [1.75, 3.59, 49.87], [-2.86, 3.86, 50.72], [-1.23, 7.11, 50.72], [-4.89, 4.54, 49.09], [-2.99, 8.33, 49.09], [-3.97, 6.45, 47.45], [-0.11, 4.52, 47.45], [1.75, 3.58, 45.86], [-2.04, 5.48, 45.86], [-2.99, 3.58, 44.27], [-1.1, 7.37, 44.27], [-4.89, 4.53, 42.69], [-2.99, 8.32, 42.69], [-3.94, 6.43, 41.1], [-0.15, 4.53, 41.1], [1.75, 3.58, 39.51], [-2.04, 5.48, 39.51], [-2.99, 3.58, 37.93], [-1.1, 7.37, 37.93], [-4.89, 4.53, 36.34], [-2.99, 8.32, 36.34], [-3.94, 6.43, 34.76], [-0.15, 4.53, 34.76], [1.75, 3.58, 33.17], [-2.04, 5.48, 33.17], [-3.07, 3.6, 31.55], [-0.99, 7.31, 31.57], [-5.03, 4.64, 30.07], [-3.03, 8.02, 30.01], [-4.26, 6.41, 28.27], [-0.05, 4.53, 28.37], [-1.86, 5.96, 26.91]], "largest_force_eV_per_A": 0.033}, "notes_on_the_results": {"known_limit": "The crystals have begun to react or mix, which the values include, where atoms have lost at least half of their shortest bonds to their own crystal and are bonded to the other: 3 O of BaO₂ (from O to Al). Our DFT code often warns that a k-mesh, which is shifted off Γ, lacks the crystal's symmetry. For 107 bulk crystals with that warning, the HSE06 gaps were within 0.1 eV of VASP's. Its effect on the slabs is untested.", "warnings": ["The slab of AlSb carries a field, by which its levels are put 0.16 eV higher at the interface than in its middle. The values are less sure for that.", "Alone, the slab of AlSb has states deep in its gap, as a face that isn't fully reconstructed does. Its bare levels, the dipole and the work may therefore be far from a real surface's.", "The joined cell has next to no gap in r²SCAN, so the offsets depend on how the states there are filled.", "The interface has rearranged, moving an atom of O in BaO₂ by 2.5 Å and an atom of Al in AlSb by 1.7 Å. The work includes that, and another search could end elsewhere."]}, "run_times": ["structure search with the learned potential PET-MAD and D3 (154 atoms): 295 s on 16 vCPUs (AMD EPYC).", "r²SCAN+rVV10 potentials and edges of a bulk crystal in our DFT code, 2 runs (2 to 3 atoms): 4 to 8 s each on 16 vCPUs (AMD EPYC, Intel Xeon).", "HSE06 band edges of a bulk crystal in our DFT code, 2 runs (2 to 3 atoms): 8 to 15 s each on 16 vCPUs (AMD EPYC).", "r²SCAN+rVV10 relaxation of a slab in our DFT code, 3 runs (64 to 154 atoms): 34 to 548 s each on 16 vCPUs (AMD EPYC).", "r²SCAN+rVV10 single point of a slab in our DFT code, 3 runs (64 to 154 atoms): 50 to 1,042 s each on 16 vCPUs (AMD EPYC, Intel Xeon)."]}